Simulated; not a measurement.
{"material": "Pm-3m LaPd₃(100) on Pnma MoO₃(100)", "family": "metals on semiconductors and insulators", "design": {"substrate": "MoO3", "film": "LaPd3", "fit": 1}, "method": "One abrupt interface between two stoichiometric slabs in vacuum, at 0 K, with the film strained to the substrate. Indices are on the axes of each space group's standard setting. Each crystal was relaxed beforehand in r²SCAN+rVV10 in VASP. The learned potential PET-MAD ranked its faces and endings, and with D3 chose the arrangement, and but for magnetic metals and some other magnets set the film's thinning and inner displacements and each slab's far face, which DFT holds as they are. r²SCAN+rVV10 in our DFT code (PAW, 480 eV, dipole correction) relaxed up to 6 Å on each side of the interface, and the same atoms of each slab alone, for up to three pairs of endings. The values are those of the pair with the highest work of separation less the cost of its two cuts, which is the potential's less what the bare slabs gain in DFT. Band edges are those of the unstrained bulk crystals in HSE06, plus any spin–orbit shift from r²SCAN in VASP, lined up by the atoms' potentials in each slab's middle, and followed to the interface along any field there.", "check_against_measurements": {"summary": "The barriers were compared with published measurements on 249 pairs, whatever face was measured and with a pair's two barriers related by its measured gap, and were 0.45 eV off for electrons and 0.53 for holes (root mean square), with the largest misses on wide gaps. Their differences between two substrates under one metal beat predicting none, though for electrons only narrowly without the gaps of over 5 eV, but those between two metals on one substrate didn't: they were 0.44 eV off against 0.38, though 70% of those measured at 0.2 eV or more had the right sign. The works were compared with those of 62 pairs, mostly from liquid drops on ceramics or glass and then raised by 28% (the median by which the solid metals' calculated surface energies exceed their liquids' measured surface tensions), and were 0.76 J/m² too high on average, most of all on nitrides, SiC and diamond, and their differences were worse than predicting none (1.04 against 0.54 J/m²). The dipole is unchecked. Where two metals' barriers were calculated to differ by 0.65 eV or more, the measured difference was typically a third of that, so a ranking of metals is the calculation's, and may not hold in real contacts. The 25 electron barriers that were calculated at 0.6 eV or less, with 1.5 eV or more for holes, were 0.5 eV too low on average. About a fifth of the library was added after this comparison: most of its magnets, ordered alloys and semimetals, every crystal of over 24 atoms, and those with Pr, Nd or a noble gas. Eleven electron barriers with those metals, seven of them Cr's, were then 0.77 eV off, or 0.43 without Cr on BN, which was 2.2 eV too low. Three more were stopped unfinished.", "properties": {"electron barrier": {"bar": "missed, with an error in a change of substrate of 0.63 eV, against a bar of 0.40 and 1.31 for predicting no change", "least_change_taken_as_resolved": "0.65 eV"}, "hole barrier": {"bar": "missed, with an error in a change of substrate of 0.80 eV, against a bar of 0.40 and 1.71 for predicting no change", "least_change_taken_as_resolved": "0.8 eV"}}, "failed": {"a barrier's change between two metals on one substrate": "an error of 0.44 eV, against a bar of 0.40 and 0.38 for predicting no change", "work of separation": "an error in a change of 1.04 J/m², against a bar of 0.45 and 0.54 for predicting no change"}}, "known_limit": "Against measurements of liquid metals on crystals with a gap, this method's works of separation did worse than predicting no change. They are those of ideal, clean faces, and can be many times the measured ones, above all on diamond, SiC and nitrides.", "warnings": ["Nothing tests how far the two crystals would react in time, or whether this interface could be grown. Other faces, endings or oxygen contents can give very different values."], "caution": "Some of these results are doubtful; see the notes after them.", "substrate": {"formula": "MoO3", "space_group": "Pnma", "lattice_lengths_A": [13.616, 3.687, 3.901], "face": "(100)", "cells_in_the_ending": 1, "outer_planes_before_relaxing": "O, MoO at 1.8 Å, O at 2.2 Å", "on_the_relaxed_bare_face": "each element's outermost atom lies at a depth of 0.0 Å for O and 1.7 Å for Mo", "hse06_gap_eV": 3.2, "r2scan_rvv10_gap_without_spin_orbit_coupling_eV": 2.25, "spin_orbit_coupling_included": true, "bare_ionisation_energy_eV": 9.58, "bare_electron_affinity_eV": 6.37}, "film": {"formula": "LaPd3", "space_group": "Pm-3m", "lattice_lengths_A": [4.184, 4.184, 4.184], "face": "(100)", "cells_in_the_ending": 1, "outer_planes_before_relaxing": "LaPd, Pd₂ at 2.1 Å", "on_the_relaxed_bare_face": "each element's outermost atom lies at a depth of 0.0 Å for La and 0.4 Å for Pd", "note": "The lattice lengths are the unstrained crystal's, and the bare levels the strained film's.", "bare_work_function_eV": 3.03}, "fit": "4 cells of LaPd₃(100) on 5 of MoO₃(100), with [001] along [02-1], in 71.9 Å² and 168 atoms; the film is strained by +4.3% and −1.5% in the plane and −1.2% along its normal", "values": {"electron_barrier_eV": 0.23, "hole_barrier_eV": 2.98, "work_of_separation_J_per_m2": 2.27, "shortest_distance_across_A": 2.07, "interface_dipole_eV": -3.56}, "standard_errors": {"electron_barrier_eV": 0.2, "hole_barrier_eV": 0.2, "interface_dipole_eV": 0.2}, "definitions": {"electron_barrier_eV": "The substrate's conduction edge less the Fermi level.", "hole_barrier_eV": "The Fermi level less the substrate's valence edge.", "work_of_separation_J_per_m2": "The energy to part the interface into two relaxed slabs, with the film still strained.", "shortest_distance_across_A": "The shortest distance between an atom of the substrate and one of the film.", "interface_dipole_eV": "How far joining raises the film's levels against the substrate's, from where a common vacuum level puts them.", "standard_errors": "Rough allowances for tied endings, a field in a slab, charge in r²SCAN's bands or a semimetal's gap on the k-mesh. They aren't statistical, and leave out the method's own error."}, "search": ["the learned potential PET-MAD, with D3's dispersion, relaxed 32 placings of 2 pairs of endings, and has a work of separation of 2.46 J/m² for this one", "MoO₃ ends, before relaxing and in one cell of its face, in O, MoO at 1.8 Å, O at 2.2 Å", "LaPd₃ ends, before relaxing and in one cell of its face, in LaPd, Pd₂ at 2.1 Å"], "other_endings": [], "bonding": "shortest distance across 2.07 Å (Pd–O, the film's atom first); contacts within 1.17 times their covalent radii and 0.7 Å of both atoms' shortest: Pd–O 4.2 per nm² at 2.07–2.32 Å, La–O 20.9 per nm² at 2.27–2.79 Å", "structure": {"cell_A": [[-7.374, 3.901, 0.0], [-3.687, -7.803, 0.0], [0.0, 0.0, 44.8]], "symbols": "O Mo O O O O Mo O O Mo O O O O Mo O O Mo O O O O Mo O O Mo O O O O Mo O O Mo O O O O Mo O O Mo O O O O Mo O O Mo O O O O Mo O O Mo O O O O Mo O O Mo O O O O Mo O O Mo O O O O Mo O O Mo O O O O Mo O O Mo O O O O Mo O O Mo O O O O Mo O O Mo O O O O Mo O O Mo O O O O Mo O Pd Pd La Pd Pd Pd La Pd Pd Pd La Pd Pd Pd La Pd Pd Pd La Pd Pd Pd La Pd Pd Pd La Pd Pd Pd La Pd Pd Pd La Pd Pd Pd La Pd Pd Pd La Pd Pd Pd La Pd", "substrate_atoms": 120, "positions_from_the_learned_potential_A": [[-6.45, -3.79, 6.68], [-6.45, -3.62, 8.34], [-6.46, -1.89, 8.55], [-4.61, -3.92, 8.88], [-6.46, 0.0, 10.71], [-4.61, -2.02, 11.01], [-4.61, -0.29, 11.24], [-4.61, -0.13, 12.91], [-6.45, -2.08, 13.5], [-6.45, -2.25, 15.17], [-6.45, -0.08, 15.39], [-4.61, -1.95, 15.7], [-6.45, -1.95, 17.52], [-4.61, -3.82, 17.83], [-4.61, -1.65, 18.05], [-4.61, -1.82, 19.71], [-6.45, -3.77, 20.31], [-6.46, -3.62, 21.95], [-6.46, -1.86, 22.23], [-4.66, -3.89, 22.64], [-6.42, -0.05, 25.01], [-4.61, -1.95, 24.65], [-4.52, -0.03, 24.79], [-3.72, -0.3, 26.52], [-6.45, 0.11, 6.68], [-6.45, 0.28, 8.34], [-6.46, 2.02, 8.55], [-4.61, -0.02, 8.88], [-10.14, -3.9, 10.71], [-4.61, 1.88, 11.01], [-8.3, -4.19, 11.24], [-8.3, -4.04, 12.91], [-6.45, 1.82, 13.5], [-6.45, 1.65, 15.17], [-10.14, -3.98, 15.39], [-4.61, 1.95, 15.7], [-6.45, 1.95, 17.52], [-4.61, 0.08, 17.83], [-4.61, 2.25, 18.05], [-4.61, 2.08, 19.71], [-6.45, 0.13, 20.31], [-6.44, 0.29, 21.95], [-6.43, 2.05, 22.18], [-4.65, 0.06, 22.68], [-10.24, -4.0, 24.21], [-4.61, 1.9, 24.93], [-8.38, -4.05, 24.78], [-8.94, -3.72, 26.58], [-2.77, -3.79, 6.68], [-2.77, -3.62, 8.34], [-2.77, -1.89, 8.55], [-8.3, -0.02, 8.88], [-2.77, 0.0, 10.71], [-8.3, 1.88, 11.01], [-0.92, -0.29, 11.24], [-0.92, -0.13, 12.91], [-2.77, -2.08, 13.5], [-2.77, -2.25, 15.17], [-2.77, -0.08, 15.39], [-8.3, 1.95, 15.7], [-2.77, -1.95, 17.52], [-8.3, 0.08, 17.83], [-0.92, -1.65, 18.05], [-0.92, -1.82, 19.71], [-2.77, -3.77, 20.31], [-2.78, -3.62, 21.98], [-2.8, -1.87, 22.19], [-8.24, 0.1, 22.68], [-2.65, 0.1, 24.18], [-1.05, -1.91, 25.08], [-0.92, 0.01, 24.83], [-0.87, 0.06, 26.7], [-2.77, 0.11, 6.68], [-2.77, 0.28, 8.34], [-6.46, -5.79, 8.55], [-0.93, -0.02, 8.88], [-6.46, -3.9, 10.71], [-4.61, -5.92, 11.01], [-4.61, -4.19, 11.24], [-4.61, -4.04, 12.91], [-6.45, -5.99, 13.5], [-6.45, -6.15, 15.17], [-6.45, -3.98, 15.39], [-4.61, -5.85, 15.7], [-6.45, -5.85, 17.52], [-0.92, 0.08, 17.83], [-4.61, -5.55, 18.05], [-4.61, -5.72, 19.71], [-2.77, 0.13, 20.31], [-2.76, 0.31, 21.96], [-6.48, -5.74, 22.19], [-0.91, 0.08, 22.48], [-6.49, -3.92, 24.99], [-4.45, -5.85, 25.01], [-4.59, -3.78, 24.83], [-4.32, -3.72, 26.72], [-10.14, -3.79, 6.68], [-10.14, -3.62, 8.34], [-2.77, -5.79, 8.55], [-8.3, -3.92, 8.88], [-2.77, -3.9, 10.71], [-8.3, -2.02, 11.01], [-8.3, -0.29, 11.24], [-8.3, -0.13, 12.91], [-10.14, -2.08, 13.5], [-10.14, -2.25, 15.17], [-2.77, -3.98, 15.39], [-8.3, -1.95, 15.7], [-2.77, -5.85, 17.52], [-8.3, -3.82, 17.83], [-8.3, -1.65, 18.05], [-8.3, -1.82, 19.71], [-10.14, -3.77, 20.31], [-10.13, -3.61, 21.96], [-10.08, -1.85, 22.2], [-8.25, -3.89, 22.67], [-2.77, -3.87, 24.31], [-8.32, -1.99, 24.63], [-8.29, -0.21, 24.77], [-8.84, -0.24, 26.6], [-7.15, 1.07, 38.12], [-4.38, 2.05, 38.11], [-5.3, 0.1, 36.24], [-6.22, 3.03, 36.13], [-7.14, 1.07, 34.1], [-4.38, 2.05, 34.1], [-5.32, 0.16, 32.09], [-6.22, 3.02, 32.05], [-7.26, 1.18, 30.03], [-4.34, 2.1, 30.02], [-5.49, 0.26, 27.87], [-6.22, 2.96, 28.25], [-3.46, -0.88, 38.12], [-0.7, 0.1, 38.11], [-1.61, -1.85, 36.24], [-2.54, 1.08, 36.13], [-3.46, -0.88, 34.1], [-0.69, 0.1, 34.1], [-1.66, -1.84, 32.03], [-2.53, 1.09, 32.12], [-3.48, -0.67, 30.08], [-0.71, 0.07, 30.01], [-2.01, -1.93, 27.35], [-2.56, 1.14, 28.16], [-8.99, -2.83, 38.12], [-6.23, -1.85, 38.11], [-7.14, -3.8, 36.24], [-8.07, -0.88, 36.13], [-8.99, -2.83, 34.1], [-6.22, -1.85, 34.1], [-7.11, -3.82, 32.04], [-8.07, -0.86, 32.16], [-8.95, -2.89, 30.02], [-6.29, -1.75, 30.21], [-6.82, -3.87, 27.65], [-7.92, -0.98, 28.35], [-5.3, -4.78, 38.12], [-2.54, -3.8, 38.11], [-3.46, -5.75, 36.24], [-4.38, -2.83, 36.13], [-5.3, -4.78, 34.1], [-2.54, -3.8, 34.1], [-3.44, -5.81, 32.07], [-4.36, -2.85, 31.98], [-5.22, -4.99, 30.02], [-2.46, -3.99, 30.08], [-3.24, -5.82, 27.28], [-4.39, -2.75, 28.72]], "relaxed_positions_A": [[-6.45, -3.79, 6.68], [-6.45, -3.62, 8.34], [-6.46, -1.89, 8.55], [-4.61, -3.92, 8.88], [-6.46, 0.0, 10.71], [-4.61, -2.02, 11.01], [-4.61, -0.29, 11.24], [-4.61, -0.13, 12.91], [-6.45, -2.08, 13.5], [-6.45, -2.25, 15.17], [-6.45, -0.08, 15.39], [-4.61, -1.95, 15.7], [-6.45, -1.95, 17.52], [-4.61, -3.82, 17.83], [-4.61, -1.65, 18.05], [-4.61, -1.82, 19.71], [-6.45, -3.77, 20.31], [-6.45, -3.87, 21.96], [-6.44, -1.76, 22.24], [-4.66, -3.75, 22.71], [-6.41, 0.22, 25.01], [-4.57, -1.7, 24.71], [-4.5, 0.28, 24.75], [-3.78, 0.02, 26.58], [-6.45, 0.11, 6.68], [-6.45, 0.28, 8.34], [-6.46, 2.02, 8.55], [-4.61, -0.02, 8.88], [-10.14, -3.9, 10.71], [-4.61, 1.88, 11.01], [-8.3, -4.19, 11.24], [-8.3, -4.04, 12.91], [-6.45, 1.82, 13.5], [-6.45, 1.65, 15.17], [-10.14, -3.98, 15.39], [-4.61, 1.95, 15.7], [-6.45, 1.95, 17.52], [-4.61, 0.08, 17.83], [-4.61, 2.25, 18.05], [-4.61, 2.08, 19.71], [-6.45, 0.13, 20.31], [-6.45, 0.05, 21.96], [-6.4, 2.12, 22.2], [-4.64, 0.22, 22.69], [-10.25, -3.77, 24.26], [-4.6, 2.17, 24.91], [-8.39, -3.72, 24.8], [-8.92, -3.45, 26.64], [-2.77, -3.79, 6.68], [-2.77, -3.62, 8.34], [-2.77, -1.89, 8.55], [-8.3, -0.02, 8.88], [-2.77, 0.0, 10.71], [-8.3, 1.88, 11.01], [-0.92, -0.29, 11.24], [-0.92, -0.13, 12.91], [-2.77, -2.08, 13.5], [-2.77, -2.25, 15.17], [-2.77, -0.08, 15.39], [-8.3, 1.95, 15.7], [-2.77, -1.95, 17.52], [-8.3, 0.08, 17.83], [-0.92, -1.65, 18.05], [-0.92, -1.82, 19.71], [-2.77, -3.77, 20.31], [-2.77, -3.84, 21.99], [-2.82, -1.8, 22.2], [-8.24, 0.24, 22.69], [-2.63, 0.32, 24.2], [-1.06, -1.73, 25.07], [-0.92, 0.23, 24.89], [-0.86, 0.21, 26.76], [-2.77, 0.11, 6.68], [-2.77, 0.28, 8.34], [-6.46, -5.79, 8.55], [-0.93, -0.02, 8.88], [-6.46, -3.9, 10.71], [-4.61, -5.92, 11.01], [-4.61, -4.19, 11.24], [-4.61, -4.04, 12.91], [-6.45, -5.99, 13.5], [-6.45, -6.15, 15.17], [-6.45, -3.98, 15.39], [-4.61, -5.85, 15.7], [-6.45, -5.85, 17.52], [-0.92, 0.08, 17.83], [-4.61, -5.55, 18.05], [-4.61, -5.72, 19.71], [-2.77, 0.13, 20.31], [-2.75, 0.03, 21.97], [-6.46, -5.67, 22.18], [-0.91, 0.14, 22.49], [-6.49, -3.66, 25.02], [-4.48, -5.63, 25.08], [-4.6, -3.52, 24.84], [-4.33, -3.47, 26.79], [-10.14, -3.79, 6.68], [-10.14, -3.62, 8.34], [-2.77, -5.79, 8.55], [-8.3, -3.92, 8.88], [-2.77, -3.9, 10.71], [-8.3, -2.02, 11.01], [-8.3, -0.29, 11.24], [-8.3, -0.13, 12.91], [-10.14, -2.08, 13.5], [-10.14, -2.25, 15.17], [-2.77, -3.98, 15.39], [-8.3, -1.95, 15.7], [-2.77, -5.85, 17.52], [-8.3, -3.82, 17.83], [-8.3, -1.65, 18.05], [-8.3, -1.82, 19.71], [-10.14, -3.77, 20.31], [-10.14, -3.86, 21.97], [-10.11, -1.76, 22.21], [-8.24, -3.73, 22.71], [-2.78, -3.68, 24.37], [-8.31, -1.74, 24.69], [-8.29, 0.09, 24.8], [-8.87, 0.0, 26.65], [-7.21, 1.28, 38.13], [-4.45, 2.26, 38.12], [-5.36, 0.31, 36.25], [-6.29, 3.23, 36.13], [-7.21, 1.28, 34.11], [-4.44, 2.26, 34.11], [-5.37, 0.38, 32.1], [-6.29, 3.22, 32.09], [-7.3, 1.4, 30.02], [-4.44, 2.34, 29.96], [-5.69, 0.56, 27.69], [-6.34, 3.19, 28.2], [-3.53, -0.67, 38.13], [-0.76, 0.31, 38.12], [-1.68, -1.64, 36.25], [-2.6, 1.28, 36.13], [-3.52, -0.67, 34.11], [-0.76, 0.3, 34.11], [-1.75, -1.64, 32.02], [-2.6, 1.29, 32.18], [-3.55, -0.32, 30.05], [-0.78, 0.25, 30.0], [-2.26, -1.74, 27.3], [-2.65, 1.37, 28.08], [-9.06, -2.62, 38.13], [-6.29, -1.64, 38.12], [-7.21, -3.6, 36.25], [-8.13, -0.67, 36.13], [-9.05, -2.62, 34.11], [-6.29, -1.65, 34.11], [-7.17, -3.61, 32.03], [-8.13, -0.66, 32.23], [-9.02, -2.74, 30.02], [-6.4, -1.44, 30.2], [-6.79, -3.63, 27.65], [-8.0, -0.81, 28.35], [-5.37, -4.57, 38.13], [-2.61, -3.59, 38.12], [-3.52, -5.55, 36.25], [-4.45, -2.62, 36.13], [-5.37, -4.57, 34.11], [-2.6, -3.6, 34.11], [-3.5, -5.63, 32.1], [-4.43, -2.65, 31.92], [-5.32, -4.91, 30.03], [-2.44, -3.9, 30.14], [-3.29, -5.57, 27.31], [-4.41, -2.59, 29.03]], "largest_force_eV_per_A": 0.147}, "notes_on_the_results": {"warnings": ["The Fermi level has reached r²SCAN's own conduction band, whose carriers hold it back, so the barriers are less sure. The edges are read just behind the relaxed atoms."]}, "run_times": ["structure search with the learned potential PET-MAD and D3 (168 atoms): 416 s on 16 vCPUs (Intel Xeon).", "r²SCAN+rVV10 potentials and edges of a bulk crystal in our DFT code (16 atoms): 6 s on 16 vCPUs (AMD EPYC).", "HSE06 band edges of a bulk crystal in our DFT code (16 atoms): 13 s on 16 vCPUs (Intel Xeon).", "r²SCAN+rVV10 relaxation of a slab in our DFT code, 3 runs (48 to 168 atoms): 49 to 1,363 s each on 16 vCPUs (Intel Xeon).", "r²SCAN+rVV10 single point of a slab in our DFT code, 3 runs (48 to 168 atoms): 36 to 497 s each on 16 vCPUs (Intel Xeon)."]}